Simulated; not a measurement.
{"material": "P-43m Cu₃NbS₄(110) on F-43m GaAs(110)", "family": "junctions of semiconductors and insulators", "design": {"substrate": "GaAs", "film": "Cu3NbS4", "fit": 1}, "method": "One abrupt interface between two stoichiometric slabs in vacuum, at 0 K, with the film strained to the substrate. Indices are on the axes of each space group's standard setting. Each crystal was relaxed beforehand in r²SCAN+rVV10 in VASP. The learned potential PET-MAD ranked its faces and endings, and with D3 chose the arrangement, and but for magnetic metals and some other magnets set the film's thinning and inner displacements and each slab's far face, which DFT holds as they are. r²SCAN+rVV10 in our DFT code (PAW, 480 eV, dipole correction) relaxed up to 6 Å on each side of the interface, and the same atoms of each slab alone, for up to three pairs of endings. The values are those of the pair with the highest work of separation less the cost of its two cuts, which is the potential's less what the bare slabs gain in DFT. That pair's bare film is then compared, by its shape, with a table, made once beforehand, of the substrates that this library's calculations relaxed for the same cut of its face. Here the most like of them lies clearly above the lowest in a cell that tiles this one, of those with no more paired anions. So the film is also started from that lowest slab, strained to fit, and relaxed and run in the same way as the search's. It ends 0.16 J/m² lower, so the work of separation, the film's bare levels and the dipole are that film's. The field that carries the film's band edges to the interface in the joined cell is still fitted with the search's own film. Band edges are those of the unstrained bulk crystals in HSE06, plus any spin–orbit shift, lined up by the atoms' potentials in each slab's middle, and followed to the interface along any field there. The spin–orbit shifts of GaAs and Cu₃NbS₄ are from r²SCAN in VASP.", "check_against_measurements": {"summary": "The valence offsets were compared with published measurements on 103 pairs, whatever face was measured, and the conduction offsets on 40, many of them derived from measured gaps. They were 0.91 and 0.93 eV off (root mean square). Half of the valence offsets were within 0.38 eV, but 19 missed by over 1 eV, and the worst by 3.9 eV. Sorted afterwards, those with a face that is said to be made neutral by a partly filled plane, or with a warning of a field, did no better than predicting no change, and those with a gap of over 6 eV were about 1.2 eV off. The work and the dipole are unchecked. About a fifth of the library was added after this comparison: most of its magnets, ordered alloys and semimetals, every crystal of over 24 atoms, and those with Pr, Nd or a noble gas.", "properties": {"valence offset": {"bar": "missed, with a mean error in a change of 0.92 eV, against a bar of 0.35 and 1.76 for predicting no change", "least_change_taken_as_resolved": "0.95 eV"}, "conduction offset": {"bar": "missed, with a mean error in a change of 0.70 eV, against a bar of 0.35 and 1.42 for predicting no change", "least_change_taken_as_resolved": "0.95 eV"}}}, "known_limit": "Our DFT code often warns that a k-mesh, which is shifted off Γ, lacks the crystal's symmetry. For 107 bulk crystals with that warning, the HSE06 gaps were within 0.1 eV of VASP's. Its effect on the slabs is untested.", "warnings": ["Nothing tests how far the two crystals would react in time, or whether this interface could be grown. Other faces, endings or oxygen contents can give very different values."], "caution": "Some of these results are doubtful; see the notes after them.", "substrate": {"formula": "GaAs", "space_group": "F-43m", "lattice_lengths_A": [5.65, 5.65, 5.65], "face": "(110)", "cells_in_the_ending": 1, "outer_planes_before_relaxing": "GaAs, GaAs at 2.0 Å", "on_the_relaxed_bare_face": "each element's outermost atom lies at a depth of 0.0 Å for As and 0.7 Å for Ga", "hse06_gap_eV": 1.31, "r2scan_rvv10_gap_without_spin_orbit_coupling_eV": 1.02, "spin_orbit_coupling_included": true, "bare_ionisation_energy_eV": 5.17, "bare_electron_affinity_eV": 3.86}, "film": {"formula": "Cu3NbS4", "space_group": "P-43m", "lattice_lengths_A": [5.448, 5.448, 5.448], "face": "(110)", "cells_in_the_ending": 1, "outer_planes_before_relaxing": "CuS, CuNbS₂ at 1.9 Å (the cut goes through a plane of Cu₂S₂, and leaves it partly filled, with CuS)", "on_the_relaxed_bare_face": "each element's outermost atom lies at a depth of 0.0 Å for S, 1.7 Å for Nb and 1.9 Å for Cu", "note": "The lattice lengths are the unstrained crystal's, and the bare levels the strained film's.", "hse06_gap_eV": 2.58, "r2scan_rvv10_gap_without_spin_orbit_coupling_eV": 1.81, "spin_orbit_coupling_included": true, "bare_ionisation_energy_eV": 7.33, "bare_electron_affinity_eV": 4.75}, "fit": "1 cell of Cu₃NbS₄(110) on 2 of GaAs(110), with [001] along [001], in 45.1 Å² and 88 atoms; the film is strained by +3.7% and +3.7% in the plane and −2.2% along its normal", "values": {"valence_offset_eV": -0.78, "conduction_offset_eV": 0.49, "work_of_separation_J_per_m2": 0.66, "shortest_distance_across_A": 2.3, "interface_dipole_eV": 1.38, "alignment": "straddling (type I), with the lower conduction edge in GaAs and the higher valence edge in GaAs"}, "standard_errors": {}, "definitions": {"valence_offset_eV": "The film's valence edge less the substrate's.", "conduction_offset_eV": "The film's conduction edge less the substrate's.", "work_of_separation_J_per_m2": "The energy to part the interface into two relaxed slabs, with the film still strained.", "shortest_distance_across_A": "The shortest distance between an atom of the substrate and one of the film.", "interface_dipole_eV": "How far joining raises the film's levels against the substrate's, from where a common vacuum level puts them."}, "search": ["the learned potential PET-MAD, with D3's dispersion, relaxed 32 placings, and has a work of separation of 0.77 J/m² for this one, against its own bare slabs", "GaAs ends, before relaxing and in one cell of its face, in GaAs, GaAs at 2.0 Å", "Cu₃NbS₄ ends, before relaxing and in one cell of its face, in CuS, CuNbS₂ at 1.9 Å (the cut goes through a plane of Cu₂S₂, and leaves it partly filled, with CuS)"], "other_endings": [], "bonding": "shortest distance across 2.30 Å (Cu–As, the film's atom first); contacts within 1.17 times their covalent radii and 0.7 Å of both atoms' shortest: Cu–As 2.2 per nm² at 2.30 Å, S–Ga 2.2 per nm² at 2.48 Å", "structure": {"cell_A": [[0.0, 5.65, 0.0], [-7.99, 0.0, 0.0], [0.0, 0.0, 56.0]], "symbols": "Ga As Ga As Ga As Ga As Ga As Ga As Ga As Ga As Ga As Ga As Ga As Ga As Ga As Ga As Ga As Ga As Ga As Ga As Ga As Ga As Ga As Ga As Ga As Ga As Cu S Cu Nb S S S Cu Cu S Cu Nb S S S Cu Cu S Cu Nb S S S Cu Cu S Cu Nb S S S Cu Cu S Cu Nb S S S Cu", "substrate_atoms": 48, "positions_from_the_learned_potential_A": [[-2.0, 2.42, 7.2], [-4.0, 1.23, 6.53], [-4.0, 0.01, 8.69], [-2.0, 4.25, 8.79], [-2.0, 2.81, 10.78], [-4.0, 1.39, 10.75], [-3.99, 0.0, 12.77], [-2.0, 4.24, 12.77], [-2.0, 2.82, 14.76], [-3.99, 1.41, 14.76], [-3.99, 0.0, 16.76], [-2.0, 4.24, 16.76], [-2.0, 2.82, 18.76], [-3.99, 1.41, 18.76], [-3.99, 0.0, 20.76], [-2.0, 4.24, 20.76], [-2.0, 2.82, 22.75], [-3.99, 1.41, 22.75], [-3.99, 5.64, 24.74], [-1.99, 4.22, 24.76], [-1.98, 2.88, 26.82], [-3.98, 1.44, 26.73], [-3.9, 5.3, 28.34], [-1.99, 4.03, 29.0], [-6.0, 2.42, 7.2], [-0.01, 1.23, 6.53], [-0.0, 0.01, 8.69], [-6.0, 4.25, 8.79], [-5.99, 2.81, 10.78], [-0.0, 1.39, 10.75], [-7.99, 0.0, 12.77], [-5.99, 4.24, 12.77], [-5.99, 2.82, 14.76], [0.0, 1.41, 14.76], [0.0, 0.0, 16.76], [-5.99, 4.24, 16.76], [-5.99, 2.82, 18.76], [-7.99, 1.41, 18.76], [-7.99, 0.0, 20.76], [-5.99, 4.24, 20.76], [-5.99, 2.82, 22.75], [0.0, 1.41, 22.75], [-0.0, 5.65, 24.75], [-5.99, 4.23, 24.75], [-6.01, 2.82, 26.77], [-0.01, 1.41, 26.75], [-0.07, 5.47, 28.6], [-5.97, 4.16, 28.81], [-6.2, 2.31, 49.04], [-7.99, 1.09, 49.47], [-0.28, 5.39, 47.57], [-0.35, 2.57, 47.68], [-6.4, 3.92, 47.53], [-2.15, 3.97, 47.63], [-0.4, 1.25, 45.77], [-2.35, 2.6, 45.77], [-6.39, 2.49, 45.7], [-4.35, 1.23, 45.73], [-4.35, 5.41, 43.87], [-4.35, 2.59, 43.86], [-2.47, 3.93, 43.86], [-6.23, 3.94, 43.87], [-4.34, 1.23, 42.0], [-6.34, 2.55, 41.98], [-2.35, 2.55, 41.98], [-0.35, 1.23, 41.97], [-0.36, 5.41, 40.1], [-0.35, 2.59, 40.1], [-6.46, 3.93, 40.1], [-2.23, 3.94, 40.1], [-0.35, 1.23, 38.23], [-2.35, 2.55, 38.22], [-6.34, 2.55, 38.21], [-4.34, 1.23, 38.2], [-4.35, 5.41, 36.34], [-4.35, 2.59, 36.33], [-2.47, 3.93, 36.33], [-6.23, 3.94, 36.33], [-4.35, 1.23, 34.47], [-6.39, 2.5, 34.49], [-2.32, 2.56, 34.45], [-0.37, 1.22, 34.42], [-0.27, 5.36, 32.64], [-0.36, 2.55, 32.53], [-6.45, 3.91, 32.65], [-2.15, 3.95, 32.61], [-7.94, 1.1, 30.7], [-6.5, 2.86, 30.64]], "relaxed_positions_A": [[-2.0, 2.42, 7.2], [-4.0, 1.23, 6.53], [-4.0, 0.01, 8.69], [-2.0, 4.25, 8.79], [-2.0, 2.81, 10.78], [-4.0, 1.39, 10.75], [-3.99, 0.0, 12.77], [-2.0, 4.24, 12.77], [-2.0, 2.82, 14.76], [-3.99, 1.41, 14.76], [-3.99, 0.0, 16.76], [-2.0, 4.24, 16.76], [-2.0, 2.82, 18.76], [-3.99, 1.41, 18.76], [-3.99, 0.0, 20.76], [-2.0, 4.24, 20.76], [-2.0, 2.82, 22.75], [-3.99, 1.41, 22.75], [-3.99, 5.64, 24.74], [-1.99, 4.22, 24.76], [-1.98, 2.88, 26.82], [-3.98, 1.44, 26.73], [-3.89, 5.3, 28.35], [-1.99, 4.02, 29.0], [-6.0, 2.42, 7.2], [-0.01, 1.23, 6.53], [-0.0, 0.01, 8.69], [-6.0, 4.25, 8.79], [-5.99, 2.81, 10.78], [-0.0, 1.39, 10.75], [-7.99, 0.0, 12.77], [-5.99, 4.24, 12.77], [-5.99, 2.82, 14.76], [0.0, 1.41, 14.76], [0.0, 0.0, 16.76], [-5.99, 4.24, 16.76], [-5.99, 2.82, 18.76], [-7.99, 1.41, 18.76], [-7.99, 0.0, 20.76], [-5.99, 4.24, 20.76], [-5.99, 2.82, 22.75], [0.0, 1.41, 22.75], [-0.0, 5.65, 24.75], [-5.99, 4.23, 24.76], [-6.01, 2.82, 26.77], [-0.02, 1.42, 26.76], [-0.08, 5.47, 28.59], [-5.98, 4.17, 28.81], [-6.2, 2.3, 49.04], [-7.99, 1.09, 49.46], [-0.28, 5.39, 47.57], [-0.35, 2.56, 47.68], [-6.4, 3.92, 47.53], [-2.15, 3.96, 47.63], [-0.4, 1.25, 45.77], [-2.35, 2.6, 45.77], [-6.39, 2.49, 45.7], [-4.36, 1.23, 45.73], [-4.36, 5.41, 43.86], [-4.35, 2.58, 43.86], [-2.47, 3.93, 43.86], [-6.23, 3.94, 43.86], [-4.34, 1.23, 41.99], [-6.34, 2.55, 41.98], [-2.35, 2.54, 41.98], [-0.35, 1.23, 41.96], [-0.36, 5.41, 40.1], [-0.35, 2.58, 40.09], [-6.47, 3.93, 40.09], [-2.23, 3.94, 40.1], [-0.35, 1.23, 38.23], [-2.35, 2.55, 38.21], [-6.34, 2.54, 38.21], [-4.35, 1.23, 38.2], [-4.36, 5.41, 36.33], [-4.35, 2.58, 36.33], [-2.47, 3.93, 36.33], [-6.23, 3.94, 36.33], [-4.35, 1.23, 34.46], [-6.39, 2.51, 34.47], [-2.32, 2.57, 34.45], [-0.36, 1.22, 34.43], [-0.27, 5.36, 32.65], [-0.36, 2.55, 32.52], [-6.46, 3.91, 32.63], [-2.15, 3.95, 32.62], [-7.94, 1.12, 30.7], [-6.48, 2.85, 30.63]], "largest_force_eV_per_A": 0.019}, "notes_on_the_results": {"warnings": ["In the slab of Cu₃NbS₄, the elements' potentials have shifted from the bulk's by amounts that differ by 0.32 eV, and their mean places its edges.", "Cu₃NbS₄'s bare levels, and so the dipole, are those of its partly filled plane, and may be far from a real surface's. So may the line-up, where the crystals hardly bond.", "Alone, the slab of Cu₃NbS₄ has rearranged, moving an atom of Cu by 4.0 Å. Its bare levels are that slab's, and the work is measured against it.", "The joined cell is the search's own, and wasn't started again from the lower bare film, so it may not be the lowest. A lower one would have a higher work, and could have another line-up and dipole.", "The comparison with measurements had each search's own bare slabs and joined cell, so it doesn't test a work that is found this way."]}, "run_times": ["structure search with the learned potential PET-MAD and D3 (88 atoms): 166 s on 16 vCPUs (AMD EPYC).", "r²SCAN+rVV10 potentials and edges of a bulk crystal in our DFT code, 2 runs (2 to 8 atoms): 8 to 9 s each on 16 vCPUs (Intel Xeon).", "HSE06 band edges of a bulk crystal in our DFT code, 2 runs (2 to 8 atoms): 11 to 28 s each on 16 vCPUs (AMD EPYC, Intel Xeon).", "r²SCAN+rVV10 relaxation of a slab in our DFT code, 3 runs (40 to 88 atoms): 21 to 238 s each on 16 vCPUs (AMD EPYC).", "r²SCAN+rVV10 single point of a slab in our DFT code, 3 runs (40 to 88 atoms): 24 to 151 s each on 16 vCPUs (AMD EPYC).", "r²SCAN+rVV10 relaxation of the film that starts from the table's slab in our DFT code (40 atoms): 47 s on 16 vCPUs (Intel Xeon).", "r²SCAN+rVV10 single point of the film that starts from the table's slab in our DFT code (40 atoms): 38 s on 16 vCPUs (Intel Xeon).", "HSE06 band edges of GaAs, at listed points and over the zone, in our DFT code (2 atoms): 12 s on 16 vCPUs (AMD EPYC).", "HSE06 band edges of Cu₃NbS₄, at listed points and over the zone, in our DFT code (8 atoms): 17 s on 16 vCPUs (AMD EPYC)."]}